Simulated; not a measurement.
{"series": "Adsorption of TiCl4 on monoclinic HfO₂(-111)", "what_changes": "how the surface is ended", "about": "These values are gathered from the members' own records, and the series may have further members that aren't given here. A pair of members is compared in the methods that have both. The methods disagree on it if two put it in opposite orders, each by more than any stated margin, and it's otherwise too close to tell if one is within that margin. Signs are counted likewise. A percentage is null where the mean size is within the margin. Agreement between methods doesn't show that they're right.", "quantities": [{"quantity": "adsorption energy, in eV", "methods_and_checks": ["Plane-wave PAW DFT, with one adsorbate in a periodic slab's cell. A learned potential proposed the poses, r²SCAN+rVV10 relaxed the best, and the other functionals took its lowest structure, which they relaxed again on metals and left as it was elsewhere, so another form may be lower in them. Each value is for the lowest structure found in which the adsorbate stays whole, counted from the clean slab and the free adsorbate, and is negative for binding. A member that reacted in every start, or in effect in its lowest structure, is missing. Reactions weren't searched for and no barrier was calculated, so a member with no remark on a lower product may be only metastable too. Members can also differ in their cell, as each one's coverage shows, and unlike surfaces in their slab's thickness and in how fully they're ended."], "members": [{"member": "bare monoclinic HfO₂(-111)", "note": "0.8 per nm²; Ti bonded to the surface's O at 1.75 Å; its class is unchecked against measurements", "r²SCAN+rVV10": -3.1, "rev-vdW-DF2": -2.56, "RPBE-D3": -2.26, "HSE06-D3": -3.38, "ωB97M-V": -3.31}, {"member": "chlorinated monoclinic HfO₂(-111), with 2.3 terminal Cl and 6.9 bridging Cl per nm²", "note": "0.8 per nm²; no bond to the surface; its class is unchecked against measurements", "r²SCAN+rVV10": -0.38, "rev-vdW-DF2": -0.34, "RPBE-D3": -0.39, "HSE06-D3": -0.58, "ωB97M-V": -0.44}, {"member": "fluorinated monoclinic HfO₂(-111), with 18.3 F per nm²", "note": "0.8 per nm²; Cl bonded to the surface's Hf at 2.46 Å, with 1 Ti–Cl bond much stretched, with 3 Hf–F bonds of the slab opened; counted from a metastable form of the clean slab; its class is unchecked against measurements; its own record has a doubt", "r²SCAN+rVV10": -1.04, "rev-vdW-DF2": -0.67, "RPBE-D3": -0.37, "HSE06-D3": -1.23, "ωB97M-V": -1.1}, {"member": "hydroxylated monoclinic HfO₂(-111), with 2.3 terminal OH and 2.3 bridging OH per nm²", "note": "0.8 per nm²; Ti bonded to the surface's O at 1.75 Å, hydrogen-bonded, with 1 O–H bond of the slab opened; its class is unchecked against measurements", "r²SCAN+rVV10": -2.45, "rev-vdW-DF2": -1.99, "RPBE-D3": -1.87, "HSE06-D3": -2.73, "ωB97M-V": -2.6}, {"member": "hydroxylated monoclinic HfO₂(-111), with 2.3 terminal OH, 2.3 bridging OH and 2.3 H₂O per nm²", "note": "0.8 per nm²; Ti bonded to the surface's O at 1.69 Å, hydrogen-bonded, with 1 Ti–Cl bond much stretched, with 1 O–H bond of the slab opened; its class is unchecked against measurements; its own record has a doubt", "r²SCAN+rVV10": -2.27, "rev-vdW-DF2": -1.82, "RPBE-D3": -1.8, "HSE06-D3": -2.61, "ωB97M-V": -2.39}], "agreement": {"margin": 0.05, "all methods": {"on_each_member's_sign": {"agree": 5, "disagree": 0}, "on_each_pair's_order": {"agree": 9, "disagree": 0, "too_close_to_tell": 1}}, "rev-vdW-DF2 against r²SCAN+rVV10": {"on_each_member's_sign": {"agree": 5, "disagree": 0}, "on_each_pair's_order": {"agree": 10, "disagree": 0}, "mean_difference": 0.372, "mean_absolute_difference_as_percent_of_the_mean_size": 20.1, "mean_absolute_difference_in_changes_between_members_as_percent_of_their_mean_size": 15.9}, "RPBE-D3 against r²SCAN+rVV10": {"on_each_member's_sign": {"agree": 5, "disagree": 0}, "on_each_pair's_order": {"agree": 9, "disagree": 0, "too_close_to_tell": 1}, "mean_difference": 0.51, "mean_absolute_difference_as_percent_of_the_mean_size": 27.8, "mean_absolute_difference_in_changes_between_members_as_percent_of_their_mean_size": 27.7}, "HSE06-D3 against r²SCAN+rVV10": {"on_each_member's_sign": {"agree": 5, "disagree": 0}, "on_each_pair's_order": {"agree": 10, "disagree": 0}, "mean_difference": -0.258, "mean_absolute_difference_as_percent_of_the_mean_size": 14.0, "mean_absolute_difference_in_changes_between_members_as_percent_of_their_mean_size": 5.5}, "ωB97M-V against r²SCAN+rVV10": {"on_each_member's_sign": {"agree": 5, "disagree": 0}, "on_each_pair's_order": {"agree": 10, "disagree": 0}, "mean_difference": -0.12, "mean_absolute_difference_as_percent_of_the_mean_size": 6.5, "mean_absolute_difference_in_changes_between_members_as_percent_of_their_mean_size": 5.7}}}]}